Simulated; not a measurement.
{"film": "amorphous Ga–Zn oxide (Ga:Zn = 5:1)", "defect": "an added O₂ molecule", "series": "O₂ molecules in amorphous Ga–Zn oxide (Ga:Zn = 5:1), from site to site", "method": "Plane-wave PAW DFT in our DFT code, at the one k-point (¼, ¼, ¼) and at the film's own fixed lattice. r²SCAN found the structures, with the middle of a smooth cutoff at 330 eV in the searches and then at 540 eV. HSE06, DD-PBE0 and HISS are single points at those structures, at 510 eV. DD-PBE0 has 1/ε∞ = 0.309 of exact exchange, by the film's calculated ε∞, and HISS is a double range-separated hybrid. An even number of electrons was relaxed without spin, and then tested for a lower magnetic state in r²SCAN, but not in the hybrids. \"HSE06, relaxed\" is no single point, but has each structure converged again in HSE06. At each charge DFT relaxed starting structures about the site. Where a first round of those gave a form of the wanted sort, with an even number of electrons, a learned potential proposed more. The lowest form of that sort was taken, which needn't be the lowest in the cell. Where hops were searched, it then settled, step by step, into any lower minimum that it reaches with its charge kept, either over less than 0.2 eV or, if that minimum is no hop away, by a way no higher than its lowest hop. The film wasn't annealed about it. The two added O stay bonded: as a molecule at 0, a superoxide at −1 and a peroxide at −2. Unlike other even forms, the molecule was relaxed with spin, as a triplet, and has to keep at least 1.4 of its spin of 2 on its own atoms. Two separate added O may lie lower, and so may the charge −4, as two oxide ions. The first starts lay within about 3.5 Å of the chosen O, and were followed wherever they relaxed to. No dispersion correction was added, which would lower a molecule's energy in the film. Its turning and rattling are treated as harmonic vibrations, which is crude in a wide void. A hop moves the defect by over 1.5 Å, or changes which anions are bonded to each other. It keeps its charge all the way, and in r²SCAN has a barrier back of at least 0.15 eV. Ways on which the charge leaves for a band weren't aimed at, and don't count. A hop may only cross the void that it's in, and leaving that can take several times as much, so the lowest doesn't show how mobile it is. It starts beside its cell's widest void, so the barriers to leaving that are probably higher than those between narrower places. Only the triplet's moves to other voids were aimed at, and at most sites only to those in which the molecule has at least 1.6 of its spin. That shuts out narrow voids, and any where it shares its spin with the film's O. A way counts if it keeps 1.4 at every minimum, though it may have less at a saddle. Splitting, or bonding to the film's O as a singlet, may be easier. A hop's barrier is r²SCAN's highest saddle over the start, with no zero-point energy or correction for images. Where it has several, those within 0.1 eV of that one were tested too, and some lower ones, as where its prefactor is large. Its rate adds the waiting time over any of them that lengthens the wait by a quarter or more in some method. An untested one may still be the slowest. A rate is along that one way, and counts no time in any minimum but the start. A hop's end may fall further. A single hop may be undone, so these aren't the activation energies of diffusion. Climbing-image nudged elastic bands (NEBs) ran towards the likeliest neighbouring minima. A saddle was sought at each hump, and any that converged was relaxed down both sides, until saddles, or NEBs with no hump, joined the two ends, or a few rounds had run. The lowest hops found are given, with each sort of end in turn. Rates are from harmonic transition-state theory with quantum modes and no thermal expansion, times Skodje and Truhlar's tunnelling factor for a parabolic barrier. A prefactor is one saddle's rate divided by exp(−barrier/kT), so it includes the zero-point energy, which the barrier leaves out. Every method's rate has r²SCAN's prefactor, in which any other mode within 15 cm⁻¹ of zero counts as 15. The modes are the whole cell's, at the lower cutoff. Structures and charges are r²SCAN's. A way that was still unjoined after a few rounds of NEBs was dropped, unless those put it under every joined hop, in which case more were run. In, Ga and Zn count as bonded to O, F or N within 2.65, 2.35 and 2.5 Å, and to Cl within 0.35 more. Two anions are bonded within 2.1 Å, or 2.3 with Cl. A metal's count of O leaves out an added O₂. Its bond to O is broken or made if it passes that length by 0.15 Å on both sides.", "film's_making": "The film is modelled by 8 cubic, periodic and stoichiometric cells of 174 atoms, with no surface and no hydrogen of their own. A learned potential cooled each from a melt, at 10 K/ps from 1,900 to 700 K, at no pressure. r²SCAN relaxed the cells to zero pressure, though a cube keeps a shear stress of about 1 GPa, and aged them: it put a vacancy (neutral, and +2) or a proton at each O, or a hydride beside each metal atom, relaxed, undid that and relaxed again, and kept any form that was over 0.04 eV lower with no O–O or metal–metal bond. A wider search can still find lower ones. A sputtered or ALD film isn't made so, and its structure may differ.", "known_errors": "At 14 sites of seven such defects in two compositions, r²SCAN's search was repeated with about twice the starts and paths. Two, of F and Cl in an O's place, found lower starts and hadn't ended. Of the others' 14 lowest barriers, eight stayed within 0.05 eV, and six fell, by 3 to 23%, so a lower hop is often missed. Converged again in cells four times as large, in r²SCAN at the lower cutoff, 13 barriers moved by 0.06 eV (root mean square; 4% of their mean), and one of them by about 20%. Another, which moves 26 atoms, didn't converge there. At the same structures, 94 r²SCAN barriers, none of them O₂'s, differed in VASP by 0.05 eV (root mean square; 4% of their mean), and the oxide ion's by 9%. Against the RPA at the same structures, 131 barriers of F, Cl, N₂ and the oxide ion differed by 8% in r²SCAN, 4% in HSE06, 5% in DD-PBE0 and 14% in HISS (root mean squares, over their mean of 1.3 eV). These defects' prefactors weren't tested, and nor was the harmonic approximation.", "lab_check": "We know of no measured barrier or rate that is surely this defect's, so these values are unchecked.", "cell": {"atoms": "Ga60 Zn12 O102", "side_Å": 12.83, "film's_density_g/cm³": 5.2}, "site": "cell 3, site 112, an O that was chosen beside its cell's widest void", "charges": [{"charge": "0", "start": {"it_is": "a triplet O₂ molecule", "bonds": ["O–O at 1.209 Å"], "its_anions": [{"atom": "O", "its_metals_(and_how_many_O_each_has)": "none", "Bader_charge_e": -0.06, "spin": 0.92}, {"atom": "O", "its_metals_(and_how_many_O_each_has)": "none", "Bader_charge_e": -0.04, "spin": 0.94}]}, "other_charges'_lowest_forms,_with_electrons_at_the_conduction_edge": {"−1": {"away_Å": 0.4, "over_this_start,_with_that_move_but_no_barrier_eV": {"r²SCAN": -0.98, "HSE06": -1.29, "DD-PBE0": -1.81, "HISS": -1.69, "HSE06, relaxed": -1.31}}, "−2": {"away_Å": 0.9, "over_this_start,_with_that_move_but_no_barrier_eV": {"r²SCAN": -1.6, "HSE06": -2.14, "DD-PBE0": -3.2, "HISS": -2.95, "HSE06, relaxed": -2.18}}}, "search": "12 relaxations at neighbouring places, 17 NEBs and 12 saddles, some of which may be the same", "hops": [{"hop": "O₂ moves to another place", "its_move_Å": 4.46, "saddles_on_the_way": 3, "film's_change": {"furthest_move": "O by 4.86 Å", "move_over_0.5_Å": "4 O", "bonds_broken": "1 Ga–O and 1 Zn–O", "bonds_made": "4 Ga–O"}, "saddle": {"its_unstable_mode_moves_most": "O", "bonds": ["O–O at 1.256 Å"], "its_anions": [{"atom": "O", "its_metals_(and_how_many_O_each_has)": "Zn at 2.26 Å (3 O)", "Bader_charge_e": -0.1, "spin": 0.84}, {"atom": "O", "its_metals_(and_how_many_O_each_has)": "Ga at 2.22 Å (4 O), Zn at 2.41 Å (3 O)", "Bader_charge_e": -0.22, "spin": 0.7}], "moving_O's_metals": "Ga at 2.22 Å (4 O), Zn at 2.41 Å (3 O)", "atoms_within_3.5_Å_of_the_moving_O_xyz": "O 0.00 0.00 0.00; O 0.62 -0.70 0.83; Ga 1.67 0.94 -1.12; O 1.33 1.98 0.36; Zn 0.50 -2.20 -0.85; O -1.46 -1.60 1.07; Ga -1.98 0.15 1.42; O 1.74 -0.86 -1.52; O -1.86 1.72 0.49; Ga -0.35 2.86 0.99; O -0.89 0.52 2.98; O 0.89 1.79 -2.61; O -1.31 -0.20 -3.14", "imaginary_wavenumber_cm⁻¹": 103}, "end": {"it_is": "a triplet O₂ molecule", "bonds": ["O–O at 1.220 Å"], "its_anions": [{"atom": "O", "its_metals_(and_how_many_O_each_has)": "Zn at 2.42 Å (4 O)", "Bader_charge_e": -0.21, "spin": 0.73}, {"atom": "O", "its_metals_(and_how_many_O_each_has)": "none", "Bader_charge_e": -0.03, "spin": 0.93}]}, "end_over_the_start_eV": {"r²SCAN": 1.97, "HSE06": 2.15, "DD-PBE0": 2.18, "HISS": 2.25, "HSE06, relaxed": 2.13}, "barrier_eV": {"r²SCAN": 3.03, "HSE06": 3.36, "DD-PBE0": 3.45, "HISS": 3.68, "HSE06, relaxed": 3.28}, "barrier's_range_across_methods": {"eV": 0.65, "percent_of_their_mean": 19}, "zero-point_change_eV": -0.03, "other_saddles_that_slow_it": [{"over_r²SCAN's_highest_eV": {"r²SCAN": -0.05, "HSE06": -0.08, "DD-PBE0": -0.09, "HISS": -0.1}, "imaginary_wavenumber_cm⁻¹": 52, "zero-point_change_eV": -0.01, "prefactor_THz": {"100 °C": 2.3, "250 °C": 2.0, "400 °C": 1.9}}], "rates": {"100 °C": {"prefactor_THz": 34.0, "log10_of_the_rate_per_second": {"r²SCAN": -28.1, "HSE06": -32.2, "DD-PBE0": -33.4, "HISS": -36.4, "HSE06, relaxed": -31.2}, "range_in_decades": 8.3}, "250 °C": {"prefactor_THz": 28.0, "log10_of_the_rate_per_second": {"r²SCAN": -16.5, "HSE06": -19.4, "DD-PBE0": -20.3, "HISS": -22.4, "HSE06, relaxed": -18.7}, "range_in_decades": 5.9}, "400 °C": {"prefactor_THz": 26.0, "log10_of_the_rate_per_second": {"r²SCAN": -10.1, "HSE06": -12.4, "DD-PBE0": -13.0, "HISS": -14.7, "HSE06, relaxed": -11.8}, "range_in_decades": 4.5}}, "notes": ["Its rates count the other saddle given too, while the barrier and the prefactor beside them are those of r²SCAN's highest alone. A height over it is from single points at both saddles, as the search left them, with spin. Relaxed HSE06 takes HSE06's."]}], "notes": ["In r²SCAN, HSE06, DD-PBE0, HISS and relaxed HSE06, another charge's lowest form lies under the top of every hop that was found, so it may sooner change its charge in a film that has free electrons. Doing so in place may take more."]}], "note_on_the_runs": "A run of rough relaxations has up to four, with the time of all and the steps of the longest.", "run_times": ["rough r²SCAN relaxations of a search, in our DFT code, 3 runs (176 atoms): 1,081 to 1,408 s each on 8 vCPUs (AMD EPYC).", "rough r²SCAN bands, with their saddles and descents, in our DFT code, 17 runs (176 atoms): 266 to 17,299 s each on 8 vCPUs (AMD EPYC, Intel Xeon).", "r²SCAN saddle search and single point, in our DFT code (176 atoms): 491 s on 16 vCPUs (AMD EPYC).", "single points in HSE06, DD-PBE0, HISS, with the search for lower states, in our DFT code, 2 runs (176 atoms): 302 to 303 s each on one H100.", "HSE06 saddle search and single point, in our DFT code (176 atoms): 138 s on one H100.", "r²SCAN relaxation and single point, in our DFT code (176 atoms): 471 s on 16 vCPUs (AMD EPYC).", "HSE06 relaxation and single point, in our DFT code (176 atoms): 79 s on one H100.", "the whole cell's rough r²SCAN force constants, by finite differences, in our DFT code, 3 runs (176 atoms): 320 to 384 s each on one H100.", "single points in r²SCAN, HSE06, DD-PBE0, HISS, with the search for lower states, in our DFT code, 4 runs (176 atoms): 273 to 326 s each on one H100."]}